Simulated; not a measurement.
{"formula": "Mg(NH3)2I2", "space_group": "C2/m", "property": "orbital make-up of the electronic states", "method": {"name": "r²SCAN+rVV10, with Löwdin's projections of the states", "program": "our DFT code", "known_error": "In our tests on 61 crystals, our DFT code and VASP agreed within 0.05 eV on a centre and 1 point on a share nine times in ten, but another choice of orbitals often changes a share by 10 to 60% of itself, and typically moves a centre by 0.1 eV, or by 0.3 for an early metal's d and 0.7 for a metal's p."}, "notes": ["Our DFT code projects the states on free atoms' orbitals, made orthogonal by Löwdin's method, and our own script averages over energy, so counts and shares are approximate.", "A shell's centre is the mean energy of the middle 80% of its filled states, over all its element's atoms, and its marks are the means around their 10% and 90% points. Its count includes its share of the bonds, so a formally empty shell has one too.", "What a shell has below the lowest energy that is counted, as in the 2s bands of N, O and F, is left out, so its count can be short.", "Energies are from the valence-band top, and states are counted down to −12 eV. A shell may have gaps between its marks, so its centre is a mean and needn't be a level. Weight in a distant band can pull a mark far out, and the centre too.", "The shares of the highest filled and the lowest empty state are means over any states that are degenerate with them. Those within 0.3 eV can differ, since a flatter band nearby can outweigh that state.", "These states are calculated without spin–orbit coupling, which would split I 5p.", "The remaining notes are on the crystal's structure and ground state.", "The gap in r²SCAN+rVV10 is typically 20 to 30% too narrow, by our tests.", "With spin–orbit coupling a gap in r²SCAN+rVV10 is usually too narrow, so it needn't be nearer the real one than the gap without."], "caution": "Some of these results are doubtful; see the notes after them.", "values": {"filled_shells": {"N 2p": {"electrons_per_atom": 4.4, "centre_eV": -5.63, "lower_mark_eV": -7.0, "upper_mark_eV": -2.7}, "H 1s": {"electrons_per_atom": 0.5, "centre_eV": -6.89, "lower_mark_eV": -7.1, "upper_mark_eV": -5.7}, "I 5p": {"electrons_per_atom": 5.7, "centre_eV": -1.03, "lower_mark_eV": -2.1, "upper_mark_eV": -0.3}}, "shares_within_0.3_eV_of_the_valence_band_top_percent": {"I 5p": 96, "N 2p": 3, "the rest": 1}, "shares_within_0.3_eV_of_the_conduction_band_bottom_percent": {"H 1s": 32, "I 5p": 3, "the rest": 64}, "shares_of_the_highest_filled_state_percent": {"I 5p": 100}, "shares_of_the_lowest_empty_state_percent": {"H 1s": 33, "I 5p": 1, "the rest": 66}}, "structure": {"cell": {"a": 8.918, "b": 8.704, "c": 4.268, "beta": 90.98}, "sites": [["Mg", "2a", 0, 0, 0], ["N", "4i", 0.2387, 0, 0.0033], ["H", "4i", 0.2838, 0, 0.7857], ["H", "8j", 0.216, 0.4069, 0.8846], ["I", "4h", 0, 0.2393, 0.5]], "relaxed_in": "r²SCAN+rVV10", "starting_structure": "a guess, made by putting other elements into another crystal's structure, and relaxing or resizing it with learned potentials"}, "ground_state": {"method": "r²SCAN+rVV10", "program": "our DFT code", "energy_above_hull_meV_per_atom": 0, "magnetic_order": "none"}, "notes_on_the_results": {"notes": ["The rest of the states lies in shells that aren't named, such as most elements' outer s, or in no orbital, as between the atoms. At the conduction-band bottom it is so large that the named shells are a poor description. Most metals' empty p shells aren't projected on, so their neighbours' counts and shares take in part of that weight."]}, "run_times": {"this_property": ["Our DFT code, r²SCAN+rVV10 single point with density of states (11 atoms, 96 k-points, 1,053-point k-mesh for the density of states): 9 s on 16 vCPUs (AMD EPYC)."]}}